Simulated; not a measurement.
{"reaction": "MoO2(CH3O)Cl + CH3OH → MoO2(CH3O)2 + HCl", "what": "Protolysis in the gas: the CH3O of CH3OH takes the place of Cl on Mo, and that leaves with its H.", "about": "One reaction of two uncharged molecules in the gas. The first is a precursor for atomic layer or chemical vapour deposition, a fragment of one or the product of its earlier exchanges, and the other a co-reactant, etchant, by-product or radical that it may meet. Such reactions run where doses overlap, and are only analogues of those on a surface. The reaction was listed by rule, so the same pair may react faster in another way, and its molecules may never have been made. Each is taken as a monomer, though some, such as BH3 and many of Al's, dimerise. Formulas show which atoms are joined, and no multiple bonds.", "method": {"program": "PySCF 2.15.1, in Gaussian basis sets with density fitting. Elements beyond Kr have scalar-relativistic core potentials, and lighter ones no relativity.", "search": "The learned potential OrbMol-v2 searched each molecule's shapes, conformers and spins. It sought the path from random guesses with the bonds half made, and by drawing the free molecules together, and followed each saddle down on both sides. Isomers of one complex are taken to interconvert freely.", "structures": "The lowest few forms of each molecule and the lowest path's saddles were relaxed in ωB97X-D3(BJ), in def2-TZVP with def2-SVP on C and H. So were that path's intermediates, and the reactants' complex and the deepest one where the potential binds them by over 34 kJ/mol, in one whole spin. That functional also gave the harmonic vibrations (by finite differences), the dipoles, the Mayer bond orders and the Hirshfeld charges, whose free atoms are spherical, spin-restricted Hartree–Fock ones.", "energies": "Single points on those structures in def2-TZVPD, with no counterpoise correction. ωB97M-V is the main method, and each molecule has the spin that is lowest in it. Open shells are unrestricted, and so is a singlet saddle, pair's complex or molecule with a partly filled d shell, where ωB97X-D3(BJ) finds that lower. Those states were tested for stability only in that functional, from which the others start. The d⁰ molecules of Cr, Ru and Os were tested too, unless a doubt says otherwise, but are taken as open shells only where all four functionals prefer that by 8 kJ/mol or more, since exact exchange favours it. Other singlet molecules are restricted and untested. r²SCAN has no exact exchange, and usually puts barriers too low. Spin–orbit coupling is left out, but for the levels of free O, OH and halogen atoms, which are from separate first-order PBE0 runs in our DFT code.", "CCSD(T)": "On restricted Hartree–Fock orbitals with a frozen core, in def2-TZVPP, plus MP2's change on going to def2-QZVPP. It isn't extrapolated to a complete basis. Transition metals' outer s and p shells, and the d shells of Ga to Br and In to I, are correlated in these valence bases with no counterpoise correction, which overbinds their saddles and complexes (by up to 26 kJ/mol, or 39%, in a few tests in MP2).", "thermal_terms": "Ideal gases at 1 bar, of rigid rotors with unscaled harmonic vibrations, each in one conformer. The entropy of modes under about 100 cm⁻¹ is damped by Grimme's formula. All the methods share these terms.", "rates": "Transition-state theory from the free reactants over each saddle, with Eckart's tunnelling. That is in series with their meeting, as hard spheres 5 Å across, and with the products' parting, by detailed balance with such a meeting (or for a single product, with its falling apart at kT/h). They're forward rates, in the limit of high pressure, with any complex in a steady state. An error of 10 kJ/mol changes one eightfold at 300 °C. The shared entropies' error can be tenfold too, and isn't in the spread."}, "known_errors": ["Against measurements on small molecules, ωB97M-V missed three of our five marks. Its reaction enthalpies are off by 7 kJ/mol on average (8%) in 27 cases with no transition metal, which passed, and by 20 (24%) in 14 with one, which missed. Its 16 rates of abstraction are off threefold on average, which passed. Its 12 other rates are off twentyfold, and their changes between like cases by 106%, which missed. The worst are its only two of transition metals: Ti(NMe2)4 with NH3 is ten million times too slow, for no known reason, and Fe(CO)4 with H2, which changes spin, 20,000 times too fast. Its 20 activation energies are off by 7 kJ/mol (42%), which missed. In that order CCSD(T), which lacks that Ti case, is off by 6%, 16%, elevenfold, eightfold and 21%. Four more cases have no calculated rate. Nearly all the rates are of silanes and germanes, and none is of Mo, W, Ru, Rh or Ir, nor of an exchange between centres, a silylation, an addition to an oxo or a transfer of O.", "In 47 random cases with a rate, most of them small, a separate search from other random starts gave one over ten times higher in 1 (2%), by 300,000 times, and over ten times lower in 2.", "DFT refines only the potential's lowest saddle for a stage, unless that fails. "], "molecules": {"MoO2(CH3O)Cl": {"spin": "singlet", "reacting_bonds": ["Mo–Cl 2.26 Å, order 0.95"], "charges_e": ["Mo +0.94"], "dipole_D": 3.64, "symmetry_number": 1}, "CH3OH": {"spin": "singlet", "reacting_bonds": ["H–O 0.96 Å, order 0.98"], "dipole_D": 1.78, "symmetry_number": 1}, "MoO2(CH3O)2": {"spin": "singlet", "reacting_bonds": ["Mo–O 1.85 Å, order 0.89"], "charges_e": ["Mo +1.00"], "dipole_D": 3.34, "symmetry_number": 2}, "HCl": {"spin": "singlet", "reacting_bonds": ["H–Cl 1.28 Å, order 0.99"], "dipole_D": 1.26, "symmetry_number": 1}}, "reaction_enthalpy_at_298_K_kJ_mol": {"ωB97M-V": 14.8, "PW6B95-D3(BJ)": 17.7, "PBE0-D3(BJ)": 18.7, "r²SCAN-D4": 14.5, "CCSD(T)": 17.9, "range": "4.2 kJ/mol, 25% of their mean size", "signs": "agree"}, "of_which_zero_point_kJ_mol": -10.6, "reaction_entropy_at_298_K_J_mol_K": -21.7, "ωB97M-V_reaction_free_energy_at_1_bar_kJ_mol": {"100 °C": 23.4, "200 °C": 26.2, "300 °C": 28.9, "400 °C": 31.6}, "paths": [{"whole_spin": "singlet", "tries": 160, "path": "The lowest found. A lower one may exist.", "stages": [{"saddle_between": "the reactants' complex and the products' complex, by descents on the potential, whose saddle is like this one", "imaginary_mode_cm-1": "625i", "enthalpy_over_the_free_reactants_at_298_K_kJ_mol": {"ωB97M-V": 22.6, "PW6B95-D3(BJ)": 27.0, "PBE0-D3(BJ)": 19.6, "r²SCAN-D4": 10.4, "CCSD(T)": 21.4, "range": "16.6 kJ/mol, 82% of their mean size", "signs": "agree"}, "of_which_zero_point_kJ_mol": -8.6, "entropy_at_298_K_J_mol_K": -173.4, "parting": ["Mo–Cl 2.89 Å, order 0.36", "H–O 1.27 Å, order 0.34"], "forming": ["Mo–O 1.98 Å, order 0.59", "H–Cl 1.49 Å, order 0.60"], "charge_on_the_first_reactants_atoms_e": -0.06, "structure_Å": "Mo 0.00 0.00 0.00; C -1.95 0.95 2.05; H -2.91 0.47 1.82; H -1.40 0.33 2.77; H -2.12 1.95 2.47; O -1.20 1.11 0.84; Cl -2.16 -1.91 0.25; O 0.85 -0.91 1.11; O 1.10 1.02 -0.73; C 0.24 -1.35 -2.79; H -0.47 -1.53 -3.61; H 0.89 -0.50 -3.04; H 0.85 -2.25 -2.62; O -0.51 -1.03 -1.61; H -1.39 -1.72 -1.01"}], "lowest_complexes_found": [{"what": "the reactants' complex", "enthalpy_over_the_free_reactants_at_298_K_kJ_mol": {"ωB97M-V": -45.9, "PW6B95-D3(BJ)": -40.9, "PBE0-D3(BJ)": -40.9, "r²SCAN-D4": -48.0, "range": "7.1 kJ/mol, 16% of their mean size", "signs": "agree"}, "entropy_at_298_K_J_mol_K": -173.5, "parting": ["Mo–Cl 2.34 Å, order 0.86", "H–O 0.97 Å, order 0.94"], "forming": ["Mo–O 2.30 Å, order 0.30", "H–Cl 2.59 Å, order 0.00"], "charge_on_the_first_reactants_atoms_e": -0.2}]}], "rates": {"°C": [100, 200, 300, 400], "log10_rate_constant_cm3_per_molecule_and_s": {"ωB97M-V": [-18.6, -17.8, -17.2, -16.8], "PW6B95-D3(BJ)": [-19.2, -18.3, -17.6, -17.1], "PBE0-D3(BJ)": [-18.1, -17.4, -16.9, -16.5], "r²SCAN-D4": [-16.9, -16.5, -16.1, -15.9], "CCSD(T)": [-18.4, -17.6, -17.1, -16.7], "range": [2.3, 1.8, 1.5, 1.2]}, "ωB97M-V_log10_chance_per_collision": [-9.2, -8.4, -7.9, -7.5], "ωB97M-V_limited_at_300_°C_by": "a saddle", "ωB97M-V_tunnelling_factor_at_the_highest_saddle": [1.3, 1.2, 1.1, 1.1]}, "run_times": ["search over shapes, conformers and spins, with the learned potential OrbMol-v2, 4 runs (2 to 13 atoms): 10 to 50 s each on 4 vCPUs (AMD EPYC).", "ωB97X-D3(BJ) relaxations and vibrations, and single points in four functionals, in PySCF, 2 runs (9 to 13 atoms): 305 to 776 s each on 8 vCPUs (AMD EPYC).", "ωB97X-D3(BJ) relaxations and vibrations, and single points in four functionals, in PySCF, 2 runs (2 to 6 atoms): 8 to 31 s each on 4 vCPUs (AMD EPYC).", "search for a reaction's path, with the learned potential OrbMol-v2, 2 runs (15 atoms): 247 to 256 s each on 16 vCPUs (Intel Xeon).", "ωB97X-D3(BJ) saddle search and vibrations, and single points in four functionals, in PySCF (15 atoms): 1,126 s on 8 vCPUs (AMD EPYC).", "ωB97X-D3(BJ) relaxation of a complex, its vibrations, and single points in four functionals, in PySCF (15 atoms): 931 s on 8 vCPUs (AMD EPYC).", "CCSD(T) in a triple-zeta basis, and MP2 in that and a quadruple-zeta one, in PySCF (15 atoms): 2,819 s on 32 vCPUs (AMD EPYC).", "CCSD(T) in a triple-zeta basis, and MP2 in that and a quadruple-zeta one, in PySCF, 2 runs (9 to 13 atoms): 751 to 1,403 s each on 16 vCPUs (AMD EPYC).", "CCSD(T) in a triple-zeta basis, and MP2 in that and a quadruple-zeta one, in PySCF, 2 runs (2 to 6 atoms): 4 to 21 s each on 4 vCPUs (AMD EPYC)."]}